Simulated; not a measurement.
{"series": "Adsorption of MeOH on H-ended Ge", "what_changes": "the face", "about": "These values are gathered from the members' own records, and the series may have further members that aren't given here. A pair of members is compared in the methods that have both. The methods disagree on it if two put it in opposite orders, each by more than any stated margin, and it's otherwise too close to tell if one is within that margin. Signs are counted likewise. A percentage is null where the mean size is within the margin. Agreement between methods doesn't show that they're right.", "quantities": [{"quantity": "adsorption energy, in eV", "methods_and_checks": ["Plane-wave PAW DFT, with one adsorbate in a periodic slab's cell. A learned potential proposed the poses, r²SCAN+rVV10 relaxed the best, and the other functionals took its lowest structure, which they relaxed again on metals and left as it was elsewhere, so another form may be lower in them. Each value is for the lowest structure found in which the adsorbate stays whole, counted from the clean slab and the free adsorbate, and is negative for binding. A member that reacted in every start, or in effect in its lowest structure, is missing. Reactions weren't searched for and no barrier was calculated, so a member with no remark on a lower product may be only metastable too. Members can also differ in their cell, as each one's coverage shows, and unlike surfaces in their slab's thickness and in how fully they're ended."], "members": [{"member": "Ge(100)-(2×1), with one H on each dimer atom", "note": "0.8 per nm²; no bond to the surface; its class is unchecked against measurements", "r²SCAN+rVV10": -0.31, "rev-vdW-DF2": -0.27, "RPBE-D3": -0.25, "HSE06-D3": -0.3, "ωB97M-V": -0.35}, {"member": "Ge(110), with one H on each top Ge atom", "note": "0.7 per nm²; no bond to the surface; its class is unchecked against measurements", "r²SCAN+rVV10": -0.23, "rev-vdW-DF2": -0.2, "RPBE-D3": -0.21, "HSE06-D3": -0.22, "ωB97M-V": -0.24}, {"member": "Ge(111), with one H on each top Ge atom", "note": "0.8 per nm²; no bond to the surface; its class is unchecked against measurements", "r²SCAN+rVV10": -0.21, "rev-vdW-DF2": -0.17, "RPBE-D3": -0.18, "HSE06-D3": -0.21, "ωB97M-V": -0.22}], "agreement": {"margin": 0.05, "all methods": {"on_each_member's_sign": {"agree": 3, "disagree": 0}, "on_each_pair's_order": {"agree": 1, "disagree": 0, "too_close_to_tell": 2}}, "rev-vdW-DF2 against r²SCAN+rVV10": {"on_each_member's_sign": {"agree": 3, "disagree": 0}, "on_each_pair's_order": {"agree": 2, "disagree": 0, "too_close_to_tell": 1}, "mean_difference": 0.0367, "mean_absolute_difference_as_percent_of_the_mean_size": 14.7, "mean_absolute_difference_in_changes_between_members_as_percent_of_their_mean_size": 10.0}, "RPBE-D3 against r²SCAN+rVV10": {"on_each_member's_sign": {"agree": 3, "disagree": 0}, "on_each_pair's_order": {"agree": 1, "disagree": 0, "too_close_to_tell": 2}, "mean_difference": 0.0367, "mean_absolute_difference_as_percent_of_the_mean_size": 14.7, "mean_absolute_difference_in_changes_between_members_as_percent_of_their_mean_size": 40.0}, "HSE06-D3 against r²SCAN+rVV10": {"on_each_member's_sign": {"agree": 3, "disagree": 0}, "on_each_pair's_order": {"agree": 2, "disagree": 0, "too_close_to_tell": 1}, "mean_difference": 0.00667, "mean_absolute_difference_as_percent_of_the_mean_size": 2.7, "mean_absolute_difference_in_changes_between_members_as_percent_of_their_mean_size": 10.0}, "ωB97M-V against r²SCAN+rVV10": {"on_each_member's_sign": {"agree": 3, "disagree": 0}, "on_each_pair's_order": {"agree": 2, "disagree": 0, "too_close_to_tell": 1}, "mean_difference": -0.02, "mean_absolute_difference_as_percent_of_the_mean_size": 8.0, "mean_absolute_difference_in_changes_between_members_as_percent_of_their_mean_size": 30.0}}}]}